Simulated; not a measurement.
{"material": "P6₃/mmc C(0001) on F-43m SiC(110)", "family": "metals on semiconductors and insulators", "design": {"substrate": "SiC", "film": "C P6_3/mmc", "fit": 1}, "method": "One abrupt interface between two stoichiometric slabs in vacuum, at 0 K, with the film strained to the substrate. Indices are on the axes of each space group's standard setting. Each crystal was relaxed beforehand in r²SCAN+rVV10 in VASP. The learned potential PET-MAD ranked its faces and endings, and with D3 chose the arrangement, and but for magnetic metals and some other magnets set the film's thinning and inner displacements and each slab's far face, which DFT holds as they are. r²SCAN+rVV10 in our DFT code (PAW, 480 eV, dipole correction) relaxed up to 6 Å on each side of the interface, and the same atoms of each slab alone, for up to three pairs of endings. The values are those of the pair with the highest work of separation less the cost of its two cuts, which is the potential's less what the bare slabs gain in DFT. Band edges are those of the unstrained bulk crystals in HSE06, plus any spin–orbit shift from r²SCAN in VASP, lined up by the atoms' potentials in each slab's middle, and followed to the interface along any field there.", "check_against_measurements": {"summary": "The barriers were compared with published measurements on 249 pairs, whatever face was measured and with a pair's two barriers related by its measured gap, and were 0.45 eV off for electrons and 0.53 for holes (root mean square), with the largest misses on wide gaps. Their differences between two substrates under one metal beat predicting none, though for electrons only narrowly without the gaps of over 5 eV, but those between two metals on one substrate didn't: they were 0.44 eV off against 0.38, though 70% of those measured at 0.2 eV or more had the right sign. The works were compared with those of 62 pairs, mostly from liquid drops on ceramics or glass and then raised by 28% (the median by which the solid metals' calculated surface energies exceed their liquids' measured surface tensions), and were 0.76 J/m² too high on average, most of all on nitrides, SiC and diamond, and their differences were worse than predicting none (1.04 against 0.54 J/m²). The dipole is unchecked. Where two metals' barriers were calculated to differ by 0.65 eV or more, the measured difference was typically a third of that, so a ranking of metals is the calculation's, and may not hold in real contacts. The 25 electron barriers that were calculated at 0.6 eV or less, with 1.5 eV or more for holes, were 0.5 eV too low on average. About a fifth of the library was added after this comparison: most of its magnets, ordered alloys and semimetals, every crystal of over 24 atoms, and those with Pr, Nd or a noble gas. Eleven electron barriers with those metals, seven of them Cr's, were then 0.77 eV off, or 0.43 without Cr on BN, which was 2.2 eV too low. Three more were stopped unfinished.", "properties": {"electron barrier": {"bar": "missed, with an error in a change of substrate of 0.63 eV, against a bar of 0.40 and 1.31 for predicting no change", "least_change_taken_as_resolved": "0.65 eV"}, "hole barrier": {"bar": "missed, with an error in a change of substrate of 0.80 eV, against a bar of 0.40 and 1.71 for predicting no change", "least_change_taken_as_resolved": "0.8 eV"}}, "failed": {"a barrier's change between two metals on one substrate": "an error of 0.44 eV, against a bar of 0.40 and 0.38 for predicting no change", "work of separation": "an error in a change of 1.04 J/m², against a bar of 0.45 and 0.54 for predicting no change"}}, "known_limit": "Against measurements of liquid metals on crystals with a gap, this method's works of separation did worse than predicting no change. They are those of ideal, clean faces, and can be many times the measured ones, above all on diamond, SiC and nitrides. Our DFT code often warns that a k-mesh, which is shifted off Γ, lacks the crystal's symmetry. For 107 bulk crystals with that warning, the HSE06 gaps were within 0.1 eV of VASP's. Its effect on the slabs is untested.", "warnings": ["Nothing tests how far the two crystals would react in time, or whether this interface could be grown. Other faces, endings or oxygen contents can give very different values."], "caution": "Some of these results are doubtful; see the notes after them.", "substrate": {"formula": "SiC", "space_group": "F-43m", "lattice_lengths_A": [4.35, 4.35, 4.35], "face": "(110)", "cells_in_the_ending": 1, "outer_planes_before_relaxing": "SiC, SiC at 1.5 Å", "on_the_relaxed_bare_face": "each element's outermost atom lies at a depth of 0.0 Å for C and 0.2 Å for Si", "hse06_gap_eV": 2.22, "r2scan_rvv10_gap_without_spin_orbit_coupling_eV": 1.68, "spin_orbit_coupling_included": false, "bare_ionisation_energy_eV": 6.72, "bare_electron_affinity_eV": 4.49}, "film": {"formula": "C", "space_group": "P6_3/mmc", "lattice_lengths_A": [2.456, 2.456, 6.64], "face": "(0001)", "cells_in_the_ending": 1, "outer_planes_before_relaxing": "C₂, C₂ at 3.3 Å", "note": "The lattice lengths are the unstrained crystal's, and the bare levels the strained film's.", "bare_work_function_eV": 4.4}, "fit": "10 cells of C(0001) on 4 of SiC(110), with [1-100] along [001], in 53.5 Å² and 176 atoms; the film is strained by +2.3% and +0.2% in the plane and +0.3% along its normal", "values": {"electron_barrier_eV": 0.67, "hole_barrier_eV": 1.56, "work_of_separation_J_per_m2": 0.37, "shortest_distance_across_A": 3.3, "interface_dipole_eV": -0.76}, "standard_errors": {"electron_barrier_eV": 0.19, "hole_barrier_eV": 0.19, "interface_dipole_eV": 0.19}, "definitions": {"electron_barrier_eV": "The substrate's conduction edge less the Fermi level.", "hole_barrier_eV": "The Fermi level less the substrate's valence edge.", "work_of_separation_J_per_m2": "The energy to part the interface into two relaxed slabs, with the film still strained.", "shortest_distance_across_A": "The shortest distance between an atom of the substrate and one of the film.", "interface_dipole_eV": "How far joining raises the film's levels against the substrate's, from where a common vacuum level puts them.", "standard_errors": "Rough allowances for tied endings, a field in a slab, charge in r²SCAN's bands or a semimetal's gap on the k-mesh. They aren't statistical, and leave out the method's own error."}, "search": ["the learned potential PET-MAD, with D3's dispersion, relaxed 32 placings, and has a work of separation of 0.29 J/m² for this one", "SiC ends, before relaxing and in one cell of its face, in SiC, SiC at 1.5 Å", "C ends, before relaxing and in one cell of its face, in C₂, C₂ at 3.3 Å"], "other_endings": [], "bonding": "shortest distance across 3.30 Å (C–C, the film's atom first); contacts within 1.17 times their covalent radii and 0.7 Å of both atoms' shortest: none", "structure": {"cell_A": [[0.0, 4.35, 0.0], [-12.305, 0.0, 0.0], [0.0, 0.0, 44.8]], "symbols": "Si C Si C Si C Si C Si C Si C Si C Si C Si C Si C Si C Si C Si C Si C Si C Si C Si C Si C Si C Si C Si C Si C Si C Si C Si C Si C Si C Si C Si C Si C Si C Si C Si C Si C Si C Si C Si C Si C Si C Si C Si C Si C Si C Si C Si C Si C Si C Si C C C C C C C C C C C C C C C C C C C C C C C C C C C C C C C C C C C C C C C C C C C C C C C C C C C C C C C C C C C C C C C C C C C C C C C C C C C C C C C C C", "substrate_atoms": 96, "positions_from_the_learned_potential_A": [[-7.69, 1.95, 7.35], [-9.23, 1.13, 7.11], [-9.23, 0.0, 8.58], [-7.69, 3.29, 8.62], [-7.69, 2.17, 10.19], [-9.23, 1.08, 10.16], [-9.23, 0.0, 11.7], [-7.69, 3.27, 11.71], [-7.69, 2.18, 13.24], [-9.23, 1.09, 13.24], [-9.23, 0.0, 14.78], [-7.69, 3.26, 14.78], [-7.69, 2.18, 16.32], [-9.23, 1.09, 16.32], [-9.23, 0.0, 17.86], [-7.69, 3.26, 17.86], [-7.69, 2.18, 19.39], [-9.23, 1.09, 19.39], [-9.23, 4.35, 20.91], [-7.69, 3.26, 20.93], [-7.69, 2.18, 22.51], [-9.23, 1.11, 22.48], [-9.23, 4.13, 23.75], [-7.69, 3.3, 23.99], [-4.62, 1.95, 7.35], [-6.15, 1.13, 7.11], [-6.15, 0.0, 8.58], [-4.62, 3.29, 8.62], [-4.62, 2.17, 10.19], [-6.15, 1.08, 10.16], [-6.15, 0.0, 11.7], [-4.62, 3.27, 11.71], [-4.61, 2.18, 13.24], [-6.15, 1.09, 13.24], [-6.15, 0.0, 14.78], [-4.61, 3.26, 14.78], [-4.61, 2.18, 16.32], [-6.15, 1.09, 16.32], [-6.15, 0.0, 17.86], [-4.61, 3.26, 17.86], [-4.61, 2.18, 19.39], [-6.15, 1.09, 19.39], [-6.15, 4.35, 20.91], [-4.61, 3.26, 20.93], [-4.61, 2.18, 22.51], [-6.15, 1.11, 22.48], [-6.15, 4.13, 23.75], [-4.62, 3.3, 23.99], [-1.54, 1.95, 7.35], [-3.08, 1.13, 7.11], [-3.08, 0.0, 8.58], [-1.54, 3.29, 8.62], [-1.54, 2.17, 10.19], [-3.08, 1.08, 10.16], [-3.08, 0.0, 11.7], [-1.54, 3.27, 11.71], [-1.54, 2.18, 13.24], [-3.08, 1.09, 13.24], [-3.08, 0.0, 14.78], [-1.54, 3.26, 14.78], [-1.54, 2.18, 16.32], [-3.08, 1.09, 16.32], [-3.08, 0.0, 17.86], [-1.54, 3.26, 17.86], [-1.54, 2.18, 19.39], [-3.08, 1.09, 19.39], [-3.08, 4.35, 20.91], [-1.54, 3.26, 20.93], [-1.54, 2.18, 22.52], [-3.08, 1.11, 22.48], [-3.08, 4.13, 23.75], [-1.54, 3.3, 23.99], [-10.77, 1.95, 7.35], [-0.0, 1.13, 7.11], [-0.0, 0.0, 8.58], [-10.77, 3.29, 8.62], [-10.77, 2.17, 10.19], [-0.0, 1.08, 10.16], [-0.0, 0.0, 11.7], [-10.77, 3.27, 11.71], [-10.77, 2.18, 13.24], [0.0, 1.09, 13.24], [-12.3, 0.0, 14.78], [-10.77, 3.26, 14.78], [-10.77, 2.18, 16.32], [-12.3, 1.09, 16.32], [-12.3, 0.0, 17.86], [-10.77, 3.26, 17.86], [-10.77, 2.18, 19.39], [-0.0, 1.09, 19.39], [-0.0, 4.35, 20.91], [-10.77, 3.26, 20.93], [-10.77, 2.18, 22.52], [-0.0, 1.11, 22.48], [-0.0, 4.13, 23.75], [-10.77, 3.3, 23.99], [-3.34, 2.58, 37.69], [-3.34, 1.14, 37.69], [-3.33, 2.55, 34.17], [-4.56, 1.82, 34.17], [-3.36, 2.58, 30.68], [-3.36, 1.13, 30.68], [-3.38, 2.55, 27.17], [-4.61, 1.82, 27.17], [-5.81, 2.58, 37.69], [-5.81, 1.14, 37.69], [-5.8, 2.55, 34.17], [-7.03, 1.82, 34.17], [-5.82, 2.58, 30.68], [-5.82, 1.13, 30.68], [-5.84, 2.55, 27.18], [-7.07, 1.83, 27.19], [-4.57, 0.41, 37.69], [-4.57, 3.31, 37.69], [-4.56, 0.38, 34.17], [-5.8, 4.0, 34.17], [-4.59, 0.4, 30.68], [-4.59, 3.3, 30.68], [-4.61, 0.38, 27.17], [-5.84, 4.0, 27.17], [-8.27, 2.58, 37.69], [-8.27, 1.14, 37.69], [-8.26, 2.55, 34.17], [-9.49, 1.82, 34.17], [-8.28, 2.58, 30.68], [-8.28, 1.13, 30.68], [-8.3, 2.56, 27.22], [-9.53, 1.83, 27.23], [-7.04, 0.41, 37.69], [-7.04, 3.31, 37.69], [-7.03, 0.38, 34.17], [-8.26, 4.0, 34.17], [-7.05, 0.4, 30.68], [-7.05, 3.3, 30.68], [-7.07, 0.38, 27.19], [-8.3, 4.0, 27.21], [-10.73, 2.58, 37.69], [-10.73, 1.14, 37.69], [-10.72, 2.55, 34.17], [-11.95, 1.82, 34.17], [-10.75, 2.58, 30.68], [-10.75, 1.13, 30.68], [-10.76, 2.56, 27.24], [-11.99, 1.83, 27.22], [-9.5, 0.41, 37.69], [-9.5, 3.31, 37.69], [-9.49, 0.38, 34.17], [-10.72, 4.0, 34.17], [-9.51, 0.4, 30.68], [-9.51, 3.3, 30.68], [-9.53, 0.38, 27.22], [-10.76, 4.0, 27.23], [-0.88, 2.58, 37.69], [-0.88, 1.14, 37.69], [-0.87, 2.55, 34.17], [-2.1, 1.82, 34.17], [-0.9, 2.58, 30.68], [-0.9, 1.13, 30.68], [-0.92, 2.56, 27.21], [-2.15, 1.83, 27.19], [-11.96, 0.41, 37.69], [-11.96, 3.31, 37.69], [-11.95, 0.38, 34.17], [-0.87, 4.0, 34.17], [-11.98, 0.4, 30.68], [-11.98, 3.3, 30.68], [-11.99, 0.38, 27.22], [-0.92, 4.0, 27.21], [-2.11, 0.41, 37.69], [-2.11, 3.31, 37.69], [-2.1, 0.38, 34.17], [-3.33, 4.0, 34.17], [-2.13, 0.4, 30.68], [-2.13, 3.3, 30.68], [-2.15, 0.38, 27.19], [-3.38, 4.0, 27.17]], "relaxed_positions_A": [[-7.69, 1.95, 7.35], [-9.23, 1.13, 7.11], [-9.23, 0.0, 8.58], [-7.69, 3.29, 8.62], [-7.69, 2.17, 10.19], [-9.23, 1.08, 10.16], [-9.23, 0.0, 11.7], [-7.69, 3.27, 11.71], [-7.69, 2.18, 13.24], [-9.23, 1.09, 13.24], [-9.23, 0.0, 14.78], [-7.69, 3.26, 14.78], [-7.69, 2.18, 16.32], [-9.23, 1.09, 16.32], [-9.23, 0.0, 17.86], [-7.69, 3.26, 17.86], [-7.69, 2.18, 19.4], [-9.23, 1.09, 19.39], [-9.23, 4.35, 20.92], [-7.69, 3.26, 20.94], [-7.69, 2.18, 22.53], [-9.23, 1.12, 22.49], [-9.23, 4.15, 23.78], [-7.69, 3.29, 24.0], [-4.62, 1.95, 7.35], [-6.15, 1.13, 7.11], [-6.15, 0.0, 8.58], [-4.62, 3.29, 8.62], [-4.62, 2.17, 10.19], [-6.15, 1.08, 10.16], [-6.15, 0.0, 11.7], [-4.62, 3.27, 11.71], [-4.61, 2.18, 13.24], [-6.15, 1.09, 13.24], [-6.15, 0.0, 14.78], [-4.61, 3.26, 14.78], [-4.61, 2.18, 16.32], [-6.15, 1.09, 16.32], [-6.15, 0.0, 17.86], [-4.61, 3.26, 17.86], [-4.62, 2.18, 19.4], [-6.15, 1.09, 19.39], [-6.15, 4.35, 20.92], [-4.61, 3.26, 20.94], [-4.62, 2.18, 22.53], [-6.15, 1.11, 22.49], [-6.15, 4.14, 23.78], [-4.62, 3.29, 24.0], [-1.54, 1.95, 7.35], [-3.08, 1.13, 7.11], [-3.08, 0.0, 8.58], [-1.54, 3.29, 8.62], [-1.54, 2.17, 10.19], [-3.08, 1.08, 10.16], [-3.08, 0.0, 11.7], [-1.54, 3.27, 11.71], [-1.54, 2.18, 13.24], [-3.08, 1.09, 13.24], [-3.08, 0.0, 14.78], [-1.54, 3.26, 14.78], [-1.54, 2.18, 16.32], [-3.08, 1.09, 16.32], [-3.08, 0.0, 17.86], [-1.54, 3.26, 17.86], [-1.54, 2.18, 19.4], [-3.08, 1.09, 19.39], [-3.08, 4.35, 20.92], [-1.54, 3.26, 20.94], [-1.54, 2.18, 22.53], [-3.08, 1.12, 22.49], [-3.08, 4.15, 23.78], [-1.54, 3.29, 24.0], [-10.77, 1.95, 7.35], [-0.0, 1.13, 7.11], [-0.0, 0.0, 8.58], [-10.77, 3.29, 8.62], [-10.77, 2.17, 10.19], [-0.0, 1.08, 10.16], [-0.0, 0.0, 11.7], [-10.77, 3.27, 11.71], [-10.77, 2.18, 13.24], [0.0, 1.09, 13.24], [-12.3, 0.0, 14.78], [-10.77, 3.26, 14.78], [-10.77, 2.18, 16.32], [-12.3, 1.09, 16.32], [-12.3, 0.0, 17.86], [-10.77, 3.26, 17.86], [-10.77, 2.18, 19.4], [-0.0, 1.09, 19.39], [-0.0, 4.35, 20.92], [-10.77, 3.26, 20.94], [-10.77, 2.18, 22.53], [-0.0, 1.12, 22.49], [-0.0, 4.15, 23.78], [-10.77, 3.3, 24.0], [-3.38, 2.72, 37.51], [-3.38, 1.28, 37.51], [-3.37, 2.69, 33.99], [-4.6, 1.96, 33.99], [-3.37, 2.56, 30.61], [-3.37, 1.12, 30.61], [-3.37, 2.81, 27.24], [-4.6, 2.09, 27.23], [-5.84, 2.72, 37.51], [-5.84, 1.28, 37.51], [-5.83, 2.69, 33.99], [-7.06, 1.96, 33.99], [-5.83, 2.57, 30.61], [-5.83, 1.12, 30.61], [-5.83, 2.82, 27.24], [-7.06, 2.09, 27.24], [-4.61, 0.55, 37.51], [-4.61, 3.45, 37.51], [-4.6, 0.52, 33.99], [-5.83, 4.14, 33.99], [-4.6, 0.39, 30.61], [-4.6, 3.3, 30.61], [-4.6, 0.65, 27.23], [-5.83, 4.27, 27.23], [-8.3, 2.72, 37.51], [-8.3, 1.28, 37.51], [-8.29, 2.69, 33.99], [-9.52, 1.96, 33.99], [-8.29, 2.56, 30.61], [-8.29, 1.12, 30.61], [-8.29, 2.82, 27.26], [-9.52, 2.09, 27.26], [-7.07, 0.55, 37.51], [-7.07, 3.45, 37.51], [-7.06, 0.52, 33.99], [-8.29, 4.14, 33.99], [-7.06, 0.39, 30.61], [-7.06, 3.29, 30.61], [-7.06, 0.65, 27.24], [-8.29, 4.27, 27.25], [-10.76, 2.72, 37.51], [-10.76, 1.28, 37.51], [-10.75, 2.69, 33.99], [-11.98, 1.96, 33.99], [-10.75, 2.56, 30.62], [-10.75, 1.12, 30.62], [-10.75, 2.83, 27.27], [-11.98, 2.1, 27.26], [-9.53, 0.55, 37.51], [-9.53, 3.45, 37.51], [-9.52, 0.52, 33.99], [-10.75, 4.14, 33.99], [-9.52, 0.38, 30.61], [-9.52, 3.29, 30.62], [-9.52, 0.65, 27.26], [-10.75, 4.27, 27.26], [-0.92, 2.72, 37.51], [-0.92, 1.28, 37.51], [-0.91, 2.69, 33.99], [-2.14, 1.96, 33.99], [-0.91, 2.56, 30.61], [-0.91, 1.12, 30.61], [-0.91, 2.82, 27.25], [-2.14, 2.09, 27.24], [-11.99, 0.55, 37.51], [-11.99, 3.45, 37.51], [-11.98, 0.52, 33.99], [-0.91, 4.14, 33.99], [-11.98, 0.39, 30.61], [-11.98, 3.29, 30.62], [-11.98, 0.65, 27.25], [-0.9, 4.27, 27.25], [-2.15, 0.55, 37.51], [-2.15, 3.45, 37.51], [-2.14, 0.52, 33.99], [-3.37, 4.14, 33.99], [-2.14, 0.39, 30.61], [-2.14, 3.3, 30.61], [-2.14, 0.64, 27.24], [-3.37, 4.26, 27.23]], "largest_force_eV_per_A": 0.117}, "notes_on_the_results": {"warnings": ["Alone, the slab of SiC has states deep in its gap, as a face that isn't fully reconstructed does. Its bare levels, the dipole and the work may therefore be far from a real surface's, and so may the line-up where the crystals hardly bond.", "C has few states at its Fermi level, which its faces, strain or doping can therefore move, and it's calculated without spin–orbit coupling. On this k-mesh its slab shows a gap of 0.37 eV, within which that level is unsure, and the standard errors allow half of it."]}, "run_times": ["structure search with the learned potential PET-MAD and D3 (176 atoms): 864 s on 16 vCPUs (AMD EPYC).", "r²SCAN+rVV10 potentials and edges of a bulk crystal in our DFT code (2 atoms): 6 s on 16 vCPUs (Intel Xeon).", "HSE06 band edges of a bulk crystal in our DFT code (2 atoms): 8 s on 16 vCPUs (Intel Xeon).", "r²SCAN+rVV10 relaxation of a slab in our DFT code, 3 runs (80 to 176 atoms): 84 to 1,118 s each on 16 vCPUs (AMD EPYC, Intel Xeon).", "r²SCAN+rVV10 single point of a slab in our DFT code (176 atoms): 414 s on 60 vCPUs (Intel Xeon).", "r²SCAN+rVV10 single point of a slab in our DFT code, 2 runs (80 to 96 atoms): 115 to 399 s each on 16 vCPUs (Intel Xeon)."]}